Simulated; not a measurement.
{"series": "Adsorption of the secondary amines on Si(100)-(2×1), with one Cl on each dimer atom", "what_changes": "the alkyl groups", "about": "These values are gathered from the members' own records, and the series may have further members that aren't given here. A pair of members is compared in the methods that have both. The methods disagree on it if two put it in opposite orders, each by more than any stated margin, and it's otherwise too close to tell if one is within that margin. Signs are counted likewise. A percentage is null where the mean size is within the margin. Agreement between methods doesn't show that they're right.", "quantities": [{"quantity": "adsorption energy, in eV", "methods_and_checks": ["Plane-wave PAW DFT, with one adsorbate in a periodic slab's cell. A learned potential proposed the poses, r²SCAN+rVV10 relaxed the best, and the other functionals took its lowest structure, which they relaxed again on metals and left as it was elsewhere, so another form may be lower in them. Each value is for the lowest structure found in which the adsorbate stays whole, counted from the clean slab and the free adsorbate, and is negative for binding. A member that reacted in every start, or in effect in its lowest structure, is missing. Reactions weren't searched for and no barrier was calculated, so a member with no remark on a lower product may be only metastable too. Members can also differ in their cell, as each one's coverage shows, and unlike surfaces in their slab's thickness and in how fully they're ended."], "members": [{"member": "HNMe2", "note": "0.8 per nm²; no bond to the surface; its class is unchecked against measurements", "r²SCAN+rVV10": -0.27, "rev-vdW-DF2": -0.24, "RPBE-D3": -0.25, "HSE06-D3": -0.26, "ωB97M-V": -0.28}, {"member": "HNEtMe", "note": "0.8 per nm²; no bond to the surface; its class is unchecked against measurements", "r²SCAN+rVV10": -0.31, "rev-vdW-DF2": -0.28, "RPBE-D3": -0.27, "HSE06-D3": -0.31, "ωB97M-V": -0.32}, {"member": "HNEt2", "note": "0.8 per nm²; no bond to the surface; its class is unchecked against measurements", "r²SCAN+rVV10": -0.36, "rev-vdW-DF2": -0.33, "RPBE-D3": -0.32, "HSE06-D3": -0.36, "ωB97M-V": -0.39}], "agreement": {"margin": 0.05, "all methods": {"on_each_member's_sign": {"agree": 3, "disagree": 0}, "on_each_pair's_order": {"agree": 1, "disagree": 0, "too_close_to_tell": 2}}, "rev-vdW-DF2 against r²SCAN+rVV10": {"on_each_member's_sign": {"agree": 3, "disagree": 0}, "on_each_pair's_order": {"agree": 1, "disagree": 0, "too_close_to_tell": 2}, "mean_difference": 0.03, "mean_absolute_difference_as_percent_of_the_mean_size": 9.6, "mean_absolute_difference_in_changes_between_members_as_percent_of_their_mean_size": 0.0}, "RPBE-D3 against r²SCAN+rVV10": {"on_each_member's_sign": {"agree": 3, "disagree": 0}, "on_each_pair's_order": {"agree": 1, "disagree": 0, "too_close_to_tell": 2}, "mean_difference": 0.0333, "mean_absolute_difference_as_percent_of_the_mean_size": 10.6, "mean_absolute_difference_in_changes_between_members_as_percent_of_their_mean_size": 22.2}, "HSE06-D3 against r²SCAN+rVV10": {"on_each_member's_sign": {"agree": 3, "disagree": 0}, "on_each_pair's_order": {"agree": 1, "disagree": 0, "too_close_to_tell": 2}, "mean_difference": 0.00333, "mean_absolute_difference_as_percent_of_the_mean_size": 1.1, "mean_absolute_difference_in_changes_between_members_as_percent_of_their_mean_size": 11.1}, "ωB97M-V against r²SCAN+rVV10": {"on_each_member's_sign": {"agree": 3, "disagree": 0}, "on_each_pair's_order": {"agree": 1, "disagree": 0, "too_close_to_tell": 2}, "mean_difference": -0.0167, "mean_absolute_difference_as_percent_of_the_mean_size": 5.3, "mean_absolute_difference_in_changes_between_members_as_percent_of_their_mean_size": 22.2}}}]}